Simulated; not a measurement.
{"material": "P4₂/mnm MoO₂(100) on Fm-3m Li₂Te(110)", "family": "metals on semiconductors and insulators", "design": {"substrate": "Li2Te", "film": "MoO2 P4_2/mnm", "fit": 1}, "method": "One abrupt interface between two stoichiometric slabs in vacuum, at 0 K, with the film strained to the substrate. Indices are on the axes of each space group's standard setting. Each crystal was relaxed beforehand in r²SCAN+rVV10 in VASP. The learned potential PET-MAD ranked its faces and endings, and with D3 chose the arrangement, and but for magnetic metals and some other magnets set the film's thinning and inner displacements and each slab's far face, which DFT holds as they are. r²SCAN+rVV10 in our DFT code (PAW, 480 eV, dipole correction) relaxed up to 6 Å on each side of the interface, and the same atoms of each slab alone, for up to three pairs of endings. The values are those of the pair with the highest work of separation less the cost of its two cuts, which is the potential's less what the bare slabs gain in DFT. Band edges are those of the unstrained bulk crystals in HSE06, plus any spin–orbit shift from r²SCAN in VASP, lined up by the atoms' potentials in each slab's middle, and followed to the interface along any field there.", "check_against_measurements": {"summary": "The barriers were compared with published measurements on 249 pairs, whatever face was measured and with a pair's two barriers related by its measured gap, and were 0.45 eV off for electrons and 0.53 for holes (root mean square), with the largest misses on wide gaps. Their differences between two substrates under one metal beat predicting none, though for electrons only narrowly without the gaps of over 5 eV, but those between two metals on one substrate didn't: they were 0.44 eV off against 0.38, though 70% of those measured at 0.2 eV or more had the right sign. The works were compared with those of 62 pairs, mostly from liquid drops on ceramics or glass and then raised by 28% (the median by which the solid metals' calculated surface energies exceed their liquids' measured surface tensions), and were 0.76 J/m² too high on average, most of all on nitrides, SiC and diamond, and their differences were worse than predicting none (1.04 against 0.54 J/m²). The dipole is unchecked. Where two metals' barriers were calculated to differ by 0.65 eV or more, the measured difference was typically a third of that, so a ranking of metals is the calculation's, and may not hold in real contacts. The 25 electron barriers that were calculated at 0.6 eV or less, with 1.5 eV or more for holes, were 0.5 eV too low on average. About a fifth of the library was added after this comparison: most of its magnets, ordered alloys and semimetals, every crystal of over 24 atoms, and those with Pr, Nd or a noble gas. Eleven electron barriers with those metals, seven of them Cr's, were then 0.77 eV off, or 0.43 without Cr on BN, which was 2.2 eV too low. Three more were stopped unfinished.", "properties": {"electron barrier": {"bar": "missed, with an error in a change of substrate of 0.63 eV, against a bar of 0.40 and 1.31 for predicting no change", "least_change_taken_as_resolved": "0.65 eV"}, "hole barrier": {"bar": "missed, with an error in a change of substrate of 0.80 eV, against a bar of 0.40 and 1.71 for predicting no change", "least_change_taken_as_resolved": "0.8 eV"}}, "failed": {"a barrier's change between two metals on one substrate": "an error of 0.44 eV, against a bar of 0.40 and 0.38 for predicting no change", "work of separation": "an error in a change of 1.04 J/m², against a bar of 0.45 and 0.54 for predicting no change"}}, "known_limit": "Against measurements of liquid metals on crystals with a gap, this method's works of separation did worse than predicting no change. They are those of ideal, clean faces, and can be many times the measured ones, above all on diamond, SiC and nitrides. Our DFT code often warns that a k-mesh, which is shifted off Γ, lacks the crystal's symmetry. For 107 bulk crystals with that warning, the HSE06 gaps were within 0.1 eV of VASP's. Its effect on the slabs is untested.", "warnings": ["MoO₂ is taken to have no magnetic order, and so has no spin here, whether or not r²SCAN would give it a moment.", "Nothing tests how far the two crystals would react in time, or whether this interface could be grown. Other faces, endings or oxygen contents can give very different values."], "caution": "Some of these results are doubtful; see the notes after them.", "substrate": {"formula": "Li2Te", "space_group": "Fm-3m", "lattice_lengths_A": [6.484, 6.484, 6.484], "face": "(110)", "cells_in_the_ending": 1, "outer_planes_before_relaxing": "Li₂Te, Li₂Te at 2.3 Å", "on_the_relaxed_bare_face": "each element's outermost atom lies at a depth of 0.0 Å for Te and 0.2 Å for Li", "hse06_gap_eV": 2.92, "r2scan_rvv10_gap_without_spin_orbit_coupling_eV": 2.86, "spin_orbit_coupling_included": true, "bare_ionisation_energy_eV": 5.32, "bare_electron_affinity_eV": 2.4}, "film": {"formula": "MoO2", "space_group": "P4_2/mnm", "lattice_lengths_A": [4.912, 4.912, 2.706], "face": "(100)", "cells_in_the_ending": 1, "outer_planes_before_relaxing": "O, Mo at 1.1 Å, O at 2.1 Å, O at 2.5 Å", "on_the_relaxed_bare_face": "each element's outermost atom lies at a depth of 0.0 Å for O and 1.4 Å for Mo", "note": "The lattice lengths are the unstrained crystal's, and the bare levels the strained film's.", "bare_work_function_eV": 6.35}, "fit": "9 cells of MoO₂(100) on 4 of Li₂Te(110), with [001] along [1-1-2], in 118.9 Å² and 231 atoms; the film is strained by +1.6% and −2.2% in the plane and −0.3% along its normal", "values": {"electron_barrier_eV": 1.97, "hole_barrier_eV": 0.95, "work_of_separation_J_per_m2": 0.73, "shortest_distance_across_A": 1.82, "interface_dipole_eV": 1.98}, "standard_errors": {}, "definitions": {"electron_barrier_eV": "The substrate's conduction edge less the Fermi level.", "hole_barrier_eV": "The Fermi level less the substrate's valence edge.", "work_of_separation_J_per_m2": "The energy to part the interface into two relaxed slabs, with the film still strained.", "shortest_distance_across_A": "The shortest distance between an atom of the substrate and one of the film.", "interface_dipole_eV": "How far joining raises the film's levels against the substrate's, from where a common vacuum level puts them."}, "search": ["the learned potential PET-MAD, with D3's dispersion, relaxed 32 placings, and has a work of separation of 0.57 J/m² for this one", "Li₂Te ends, before relaxing and in one cell of its face, in Li₂Te, Li₂Te at 2.3 Å", "MoO₂ ends, before relaxing and in one cell of its face, in O, Mo at 1.1 Å, O at 2.1 Å, O at 2.5 Å"], "other_endings": [], "bonding": "shortest distance across 1.82 Å (O–Li, the film's atom first); contacts within 1.17 times their covalent radii and 0.7 Å of both atoms' shortest: O–Li 14.3 per nm² at 1.82–2.14 Å, Mo–Te 4.2 per nm² at 2.90–3.07 Å", "structure": {"cell_A": [[4.585, 6.484, 0.0], [-13.755, 6.484, 0.0], [0.0, 0.0, 43.2]], "symbols": "Li Li Te Li Li Te Li Li Te Li Li Te Li Li Te Li Li Te Li Li Te Li Li Te Li Li Te Li Li Te Li Li Te Li Li Te Li Li Te Li Li Te Li Li Te Li Li Te Li Li Te Li Li Te Li Li Te Li Li Te Li Li Te Li Li Te Li Li Te Li Li Te Li Li Te Li Li Te Li Li Te Li Li Te Li Li Te Li Li Te Li Li Te Li Li Te O Mo O O Mo O O Mo O O Mo O O Mo O O Mo O O Mo O O Mo O O Mo O O Mo O O Mo O O Mo O O Mo O O Mo O O Mo O O Mo O O Mo O O Mo O O Mo O O Mo O O Mo O O Mo O O Mo O O Mo O O Mo O O Mo O O Mo O O Mo O O Mo O O Mo O O Mo O O Mo O O Mo O O Mo O O Mo O O Mo O O Mo O O Mo O O Mo O O Mo O O Mo O O Mo O O Mo O O Mo O O Mo O", "substrate_atoms": 96, "positions_from_the_learned_potential_A": [[-9.16, 11.16, 6.94], [-9.16, 8.29, 6.94], [-6.87, 9.73, 6.77], [-6.88, 8.13, 9.05], [-6.88, 11.32, 9.04], [-9.17, 6.48, 9.03], [-9.17, 11.35, 11.34], [-9.17, 8.1, 11.34], [-6.88, 9.73, 11.34], [-6.88, 8.1, 13.63], [-6.88, 11.35, 13.63], [-9.17, 6.48, 13.63], [-9.17, 11.35, 15.92], [-9.17, 8.1, 15.92], [-6.88, 9.73, 15.92], [-6.88, 8.1, 18.21], [-6.88, 11.35, 18.21], [-9.17, 6.48, 18.21], [-9.45, 11.36, 20.82], [-9.17, 8.05, 20.6], [-6.86, 9.67, 20.53], [-6.1, 8.27, 22.72], [-6.97, 10.93, 23.38], [-9.62, 6.4, 22.99], [-9.16, 4.67, 6.94], [-4.58, 8.29, 6.94], [-6.87, 3.24, 6.77], [-2.29, 8.13, 9.05], [-6.88, 4.84, 9.04], [-4.58, 6.48, 9.03], [-9.17, 4.86, 11.34], [-4.58, 8.1, 11.34], [-6.88, 3.24, 11.34], [-2.29, 8.1, 13.63], [-6.88, 4.86, 13.63], [-4.58, 6.48, 13.63], [-9.17, 4.86, 15.92], [-4.58, 8.1, 15.92], [-6.88, 3.24, 15.92], [-2.29, 8.1, 18.21], [-6.88, 4.86, 18.21], [-4.58, 6.48, 18.21], [-9.29, 4.99, 20.66], [-4.2, 8.41, 20.32], [-6.73, 3.86, 20.66], [-6.32, 3.15, 23.48], [-7.13, 5.54, 22.78], [-3.22, 7.36, 23.71], [0.01, 4.67, 6.94], [0.01, 1.81, 6.94], [-11.45, 9.73, 6.77], [-11.46, 8.13, 9.05], [2.29, 4.84, 9.04], [-13.75, 6.48, 9.03], [-0.0, 4.86, 11.34], [-0.0, 1.62, 11.34], [2.29, 3.24, 11.34], [-11.46, 8.1, 13.63], [2.29, 4.86, 13.63], [-0.0, 0.0, 13.63], [-0.0, 4.86, 15.92], [-0.0, 1.62, 15.92], [2.29, 3.24, 15.92], [-11.46, 8.1, 18.21], [2.29, 4.86, 18.21], [-0.0, 0.0, 18.21], [-0.0, 4.71, 20.28], [-0.05, 1.51, 20.62], [2.21, 3.18, 20.4], [-11.16, 8.56, 22.79], [1.13, 5.66, 24.95], [3.05, 6.55, 23.15], [-4.58, 4.67, 6.94], [0.01, 8.29, 6.94], [-2.28, 3.24, 6.77], [-2.29, 1.65, 9.05], [-2.29, 4.84, 9.04], [0.0, 6.48, 9.03], [-4.58, 4.86, 11.34], [-0.0, 8.1, 11.34], [-2.29, 3.24, 11.34], [-2.29, 1.62, 13.63], [-2.29, 4.86, 13.63], [-0.0, 6.48, 13.63], [-4.58, 4.86, 15.92], [-0.0, 8.1, 15.92], [-2.29, 3.24, 15.92], [-2.29, 1.62, 18.21], [-2.29, 4.86, 18.21], [-0.0, 6.48, 18.21], [-4.2, 5.0, 20.48], [-0.17, 8.37, 20.39], [-2.27, 3.05, 20.4], [-3.0, 2.37, 22.95], [-1.24, 4.58, 22.94], [-2.03, 6.63, 21.33], [2.53, 3.67, 36.43], [-10.34, 11.15, 35.07], [-0.47, 5.8, 34.18], [2.26, 5.48, 33.86], [0.64, 5.01, 32.66], [0.52, 6.72, 31.63], [1.79, 4.19, 31.37], [-10.32, 11.14, 30.25], [-0.51, 5.83, 29.16], [2.29, 5.45, 28.87], [0.61, 5.04, 27.83], [0.52, 6.71, 26.61], [1.72, 4.27, 26.14], [-10.06, 11.17, 25.31], [-0.53, 5.77, 24.24], [-1.54, 6.55, 36.43], [-0.66, 7.55, 35.07], [-4.54, 8.68, 34.18], [-1.81, 8.36, 33.86], [-3.43, 7.89, 32.66], [-3.56, 9.6, 31.63], [-2.28, 7.08, 31.37], [-0.64, 7.54, 30.25], [-4.62, 8.72, 29.17], [-1.81, 8.38, 28.92], [-3.44, 7.92, 27.87], [-3.58, 9.61, 26.71], [-2.26, 7.04, 26.58], [-0.8, 7.5, 25.34], [-5.73, 9.52, 24.04], [-5.62, 9.43, 36.43], [-4.73, 10.43, 35.07], [-8.62, 11.56, 34.18], [-5.89, 11.24, 33.86], [-7.51, 10.77, 32.66], [-12.22, 6.0, 31.63], [-6.36, 9.96, 31.37], [-4.72, 10.42, 30.25], [-8.66, 11.59, 29.19], [-5.86, 11.25, 28.91], [-7.51, 10.83, 27.84], [-12.25, 6.05, 26.74], [-6.36, 9.98, 26.42], [-4.62, 10.48, 25.4], [-8.39, 11.47, 24.41], [1.01, 1.51, 36.43], [-11.87, 8.99, 35.07], [-2.0, 3.64, 34.18], [0.74, 3.32, 33.86], [-0.89, 2.84, 32.66], [-1.01, 4.56, 31.63], [0.27, 2.03, 31.37], [-11.85, 8.98, 30.25], [-2.04, 3.66, 29.16], [0.76, 3.3, 28.85], [-0.89, 2.86, 27.84], [-1.03, 4.57, 26.71], [0.2, 2.11, 26.29], [-11.81, 8.95, 25.5], [-2.54, 3.91, 24.12], [-3.07, 4.39, 36.43], [-2.19, 5.39, 35.07], [-6.07, 6.52, 34.18], [-3.34, 6.2, 33.86], [-4.96, 5.73, 32.66], [-5.09, 7.44, 31.63], [-3.81, 4.92, 31.37], [-2.17, 5.38, 30.25], [-6.13, 6.55, 29.17], [-3.35, 6.19, 28.9], [-5.0, 5.73, 27.85], [-5.05, 7.44, 26.65], [-3.89, 4.89, 26.33], [-2.09, 5.41, 25.42], [-6.57, 6.98, 24.02], [-7.15, 7.27, 36.43], [-6.26, 8.27, 35.07], [-10.15, 9.4, 34.18], [-7.42, 9.08, 33.86], [-9.04, 8.61, 32.66], [-9.16, 10.32, 31.63], [-7.88, 7.8, 31.37], [-6.24, 8.26, 30.25], [-10.19, 9.42, 29.17], [-7.4, 9.07, 28.88], [-9.03, 8.64, 27.86], [-9.18, 10.35, 26.75], [-7.93, 7.89, 26.28], [-6.22, 8.26, 25.49], [-10.69, 9.76, 24.13], [4.06, 5.83, 36.43], [-13.39, 6.83, 35.07], [1.06, 7.96, 34.18], [-0.79, 1.16, 33.86], [2.17, 7.17, 32.66], [-2.54, 2.4, 31.63], [3.32, 6.36, 31.37], [-13.38, 6.82, 30.25], [1.01, 7.99, 29.14], [-0.77, 1.14, 28.86], [2.14, 7.14, 27.81], [-2.55, 2.35, 26.64], [3.35, 6.34, 26.39], [-13.38, 6.78, 25.32], [-4.63, 2.31, 23.96], [-4.6, 2.23, 36.43], [-3.72, 3.23, 35.07], [-7.6, 4.36, 34.18], [-4.87, 4.04, 33.86], [-6.49, 3.56, 32.66], [-6.62, 5.28, 31.63], [-5.34, 2.75, 31.37], [-3.7, 3.22, 30.25], [-7.66, 4.4, 29.18], [-4.85, 4.04, 28.88], [-6.53, 3.62, 27.84], [-6.67, 5.33, 26.7], [-5.45, 2.8, 26.34], [-3.73, 3.15, 25.5], [-7.51, 4.34, 24.28], [-8.67, 5.11, 36.43], [-7.79, 6.11, 35.07], [-11.67, 7.24, 34.18], [-8.94, 6.92, 33.86], [-10.56, 6.45, 32.66], [-10.69, 8.16, 31.63], [-9.41, 5.64, 31.37], [-7.77, 6.1, 30.25], [-11.72, 7.28, 29.18], [-8.9, 6.91, 28.87], [-10.59, 6.44, 27.86], [-10.66, 8.14, 26.66], [-9.43, 5.64, 26.4], [-7.79, 6.03, 25.33], [-12.44, 7.95, 24.03]], "relaxed_positions_A": [[-9.16, 11.16, 6.94], [-9.16, 8.29, 6.94], [-6.87, 9.73, 6.77], [-6.88, 8.13, 9.05], [-6.88, 11.32, 9.04], [-9.17, 6.48, 9.03], [-9.17, 11.35, 11.34], [-9.17, 8.1, 11.34], [-6.88, 9.73, 11.34], [-6.88, 8.1, 13.63], [-6.88, 11.35, 13.63], [-9.17, 6.48, 13.63], [-9.17, 11.35, 15.92], [-9.17, 8.1, 15.92], [-6.88, 9.73, 15.92], [-6.88, 8.1, 18.21], [-6.88, 11.35, 18.21], [-9.17, 6.48, 18.21], [-9.45, 11.38, 20.84], [-9.19, 8.07, 20.61], [-6.88, 9.67, 20.59], [-6.01, 8.23, 22.77], [-6.96, 10.91, 23.38], [-9.69, 6.49, 23.08], [-9.16, 4.67, 6.94], [-4.58, 8.29, 6.94], [-6.87, 3.24, 6.77], [-2.29, 8.13, 9.05], [-6.88, 4.84, 9.04], [-4.58, 6.48, 9.03], [-9.17, 4.86, 11.34], [-4.58, 8.1, 11.34], [-6.88, 3.24, 11.34], [-2.29, 8.1, 13.63], [-6.88, 4.86, 13.63], [-4.58, 6.48, 13.63], [-9.17, 4.86, 15.92], [-4.58, 8.1, 15.92], [-6.88, 3.24, 15.92], [-2.29, 8.1, 18.21], [-6.88, 4.86, 18.21], [-4.58, 6.48, 18.21], [-9.33, 5.03, 20.7], [-4.24, 8.44, 20.31], [-6.75, 3.9, 20.72], [-6.34, 3.15, 23.49], [-7.23, 5.57, 22.82], [-3.26, 7.35, 23.7], [0.01, 4.67, 6.94], [0.01, 1.81, 6.94], [-11.45, 9.73, 6.77], [-11.46, 8.13, 9.05], [2.29, 4.84, 9.04], [-13.75, 6.48, 9.03], [0.0, 4.86, 11.34], [0.0, 1.62, 11.34], [2.29, 3.24, 11.34], [-11.46, 8.1, 13.63], [2.29, 4.86, 13.63], [0.0, 0.0, 13.63], [0.0, 4.86, 15.92], [0.0, 1.62, 15.92], [2.29, 3.24, 15.92], [-11.46, 8.1, 18.21], [2.29, 4.86, 18.21], [0.0, 0.0, 18.21], [-0.02, 4.67, 20.24], [-0.06, 1.5, 20.63], [2.19, 3.19, 20.42], [-11.25, 8.65, 22.83], [1.16, 5.62, 24.91], [3.11, 6.64, 23.19], [-4.58, 4.67, 6.94], [0.01, 8.29, 6.94], [-2.28, 3.24, 6.77], [-2.29, 1.65, 9.05], [-2.29, 4.84, 9.04], [0.0, 6.48, 9.03], [-4.58, 4.86, 11.34], [0.0, 8.1, 11.34], [-2.29, 3.24, 11.34], [-2.29, 1.62, 13.63], [-2.29, 4.86, 13.63], [0.0, 6.48, 13.63], [-4.58, 4.86, 15.92], [0.0, 8.1, 15.92], [-2.29, 3.24, 15.92], [-2.29, 1.62, 18.21], [-2.29, 4.86, 18.21], [0.0, 6.48, 18.21], [-4.21, 5.03, 20.51], [-0.18, 8.42, 20.36], [-2.29, 3.05, 20.41], [-3.01, 2.43, 22.97], [-1.19, 4.59, 22.98], [-2.0, 6.65, 21.36], [2.57, 3.64, 36.48], [-10.3, 11.13, 35.12], [-0.43, 5.77, 34.24], [2.3, 5.45, 33.91], [0.68, 4.98, 32.71], [0.55, 6.69, 31.68], [1.83, 4.17, 31.42], [-10.29, 11.12, 30.31], [-0.47, 5.8, 29.2], [2.33, 5.43, 28.92], [0.65, 5.02, 27.87], [0.56, 6.69, 26.66], [1.73, 4.28, 26.2], [-10.04, 11.11, 25.4], [-0.53, 5.81, 24.27], [-1.51, 6.52, 36.48], [-0.62, 7.52, 35.12], [-4.51, 8.65, 34.24], [-1.78, 8.34, 33.91], [-3.4, 7.86, 32.71], [-3.53, 9.57, 31.68], [-2.25, 7.05, 31.42], [-0.61, 7.51, 30.31], [-4.58, 8.69, 29.23], [-1.77, 8.34, 28.97], [-3.42, 7.89, 27.93], [-3.56, 9.58, 26.77], [-2.24, 7.02, 26.59], [-0.75, 7.48, 25.43], [-5.72, 9.51, 24.09], [-5.58, 9.41, 36.48], [-4.7, 10.41, 35.12], [-8.58, 11.53, 34.24], [-5.85, 11.22, 33.91], [-7.47, 10.74, 32.71], [-12.19, 5.97, 31.68], [-6.32, 9.93, 31.42], [-4.68, 10.39, 30.31], [-8.62, 11.56, 29.24], [-5.82, 11.21, 28.96], [-7.49, 10.8, 27.88], [-12.22, 6.03, 26.79], [-6.37, 10.0, 26.44], [-4.6, 10.44, 25.46], [-8.37, 11.44, 24.51], [1.04, 1.48, 36.48], [-11.83, 8.96, 35.12], [-1.96, 3.61, 34.24], [0.77, 3.29, 33.91], [-0.85, 2.82, 32.71], [-0.98, 4.53, 31.68], [0.3, 2.01, 31.42], [-11.81, 8.95, 30.31], [-2.0, 3.62, 29.21], [0.81, 3.27, 28.89], [-0.86, 2.81, 27.89], [-1.01, 4.54, 26.78], [0.21, 2.09, 26.33], [-11.75, 8.95, 25.57], [-2.5, 3.9, 24.14], [-3.04, 4.36, 36.48], [-2.15, 5.36, 35.12], [-6.04, 6.49, 34.24], [-3.31, 6.17, 33.91], [-4.93, 5.7, 32.71], [-5.05, 7.41, 31.68], [-3.77, 4.89, 31.42], [-2.14, 5.35, 30.31], [-6.09, 6.53, 29.22], [-3.29, 6.15, 28.96], [-4.96, 5.71, 27.89], [-5.02, 7.42, 26.69], [-3.87, 4.89, 26.37], [-2.08, 5.38, 25.49], [-6.58, 6.97, 24.06], [-7.11, 7.24, 36.48], [-6.23, 8.24, 35.12], [-10.11, 9.37, 34.24], [-7.38, 9.06, 33.91], [-9.0, 8.58, 32.71], [-9.13, 10.29, 31.68], [-7.85, 7.77, 31.42], [-6.21, 8.23, 30.31], [-10.15, 9.38, 29.24], [-7.35, 9.04, 28.94], [-9.0, 8.59, 27.92], [-9.17, 10.31, 26.84], [-7.91, 7.85, 26.36], [-6.19, 8.24, 25.53], [-10.78, 9.88, 24.14], [4.1, 5.8, 36.48], [-13.36, 6.8, 35.12], [1.1, 7.93, 34.24], [-0.76, 1.13, 33.91], [2.21, 7.14, 32.71], [-2.51, 2.37, 31.68], [3.36, 6.33, 31.42], [-13.34, 6.79, 30.31], [1.05, 7.96, 29.2], [-0.73, 1.1, 28.93], [2.19, 7.13, 27.87], [-2.53, 2.33, 26.68], [3.4, 6.3, 26.42], [-13.33, 6.79, 25.38], [-4.6, 2.3, 24.04], [-4.56, 2.2, 36.48], [-3.68, 3.2, 35.12], [-7.57, 4.33, 34.24], [-4.83, 4.01, 33.91], [-6.45, 3.54, 32.71], [-6.58, 5.25, 31.68], [-5.3, 2.73, 31.42], [-3.66, 3.19, 30.31], [-7.62, 4.36, 29.23], [-4.8, 4.0, 28.93], [-6.5, 3.58, 27.88], [-6.63, 5.3, 26.77], [-5.45, 2.79, 26.37], [-3.67, 3.14, 25.53], [-7.57, 4.36, 24.31], [-8.64, 5.08, 36.48], [-7.76, 6.08, 35.12], [-11.64, 7.21, 34.24], [-8.91, 6.89, 33.91], [-10.53, 6.42, 32.71], [-10.66, 8.13, 31.68], [-9.38, 5.61, 31.42], [-7.74, 6.07, 30.31], [-11.68, 7.25, 29.24], [-8.87, 6.88, 28.95], [-10.55, 6.42, 27.9], [-10.61, 8.1, 26.69], [-9.38, 5.6, 26.48], [-7.76, 6.04, 25.42], [-12.48, 7.99, 24.1]], "largest_force_eV_per_A": 0.045}, "notes_on_the_results": {"warnings": ["The joined cell has rearranged, moving an atom of Li in Li₂Te by 2.5 Å and an atom of O in MoO₂ by 1.4 Å, and another search could end elsewhere.", "The crystals have begun to react or mix, and the values include that. These atoms have lost at least half of their shortest bonds to their own crystal, and are bonded to the other: 1 Te of Li₂Te (from Li to Mo) and 1 Li of Li₂Te (from Te to O)."]}, "run_times": ["structure search with the learned potential PET-MAD and D3 (231 atoms): 504 s on 16 vCPUs (AMD EPYC).", "r²SCAN+rVV10 potentials and edges of a bulk crystal in our DFT code (3 atoms): 5 s on 16 vCPUs (AMD EPYC).", "HSE06 band edges of a bulk crystal in our DFT code (3 atoms): 6 s on 16 vCPUs (Intel Xeon).", "r²SCAN+rVV10 relaxation of a slab in our DFT code, 3 runs (96 to 231 atoms): 167 to 1,497 s each on 16 vCPUs (Intel Xeon).", "r²SCAN+rVV10 single point of a slab in our DFT code, 3 runs (96 to 231 atoms): 71 to 664 s each on 16 vCPUs (Intel Xeon)."]}